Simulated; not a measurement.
{"series": "Adsorption of the compounds MCl4 on hydroxylated monoclinic HfO₂(-111), with 2.3 terminal OH and 2.3 bridging OH per nm², beyond DFT", "what_changes": "the central atom M", "about": "These values are gathered from the members' own records, and the series may have further members that aren't given here. A pair of members is compared in the methods that have both. The methods disagree on it if two put it in opposite orders, each by more than any stated margin, and it's otherwise too close to tell if one is within that margin. Signs are counted likewise. A percentage is null where the mean size is within the margin. Agreement between methods doesn't show that they're right.", "quantities": [{"quantity": "adsorption energy, in eV", "methods_and_checks": ["Plane-wave PAW DFT, with one adsorbate in a periodic slab's cell. A learned potential proposed the poses, r²SCAN+rVV10 relaxed the best, and the other functionals took its lowest structure, which they relaxed again on metals and left as it was elsewhere, so another form may be lower in them. Each value is for the lowest structure found in which the adsorbate stays whole, counted from the clean slab and the free adsorbate, and is negative for binding. A member that reacted in every start, or in effect in its lowest structure, is missing. Reactions weren't searched for and no barrier was calculated, so a member with no remark on a lower product may be only metastable too. Members can also differ in their cell, as each one's coverage shows, and unlike surfaces in their slab's thickness and in how fully they're ended. The methods beyond DFT are single points on r²SCAN+rVV10's structures. The RPA takes the whole slab and PBEsol's orbitals, and rSE adds renormalised single excitations. A CCSD(T)-corrected value is RPA+rSE's on the slab, or failing that r²SCAN+rVV10's, plus CCSD(T)'s difference from it on a capped cluster."], "members": [{"member": "SiCl4", "note": "0.8 per nm²; Cl bonded to the surface's Hf at 2.58 Å, hydrogen-bonded; the search also met a lower product of a reaction, at -2.70 eV in r²SCAN+rVV10; in r²SCAN+rVV10 its class is unchecked against measurements; its own record has a doubt; in RPA+rSE its class is unchecked against measurements", "RPA+rSE": -1.27, "RPA": -1.12, "r²SCAN+rVV10": -1.46, "rev-vdW-DF2": -1.08, "RPBE-D3": -0.7, "HSE06-D3": -1.72, "ωB97M-V": -1.51}, {"member": "TiCl4", "note": "0.8 per nm²; Ti bonded to the surface's O at 1.75 Å, hydrogen-bonded, with 1 O–H bond of the slab opened; in r²SCAN+rVV10 its class is unchecked against measurements; in RPA+rSE its class is unchecked against measurements", "RPA+rSE": -2.44, "RPA": -2.23, "r²SCAN+rVV10": -2.45, "rev-vdW-DF2": -1.99, "RPBE-D3": -1.87, "HSE06-D3": -2.73, "ωB97M-V": -2.6}, {"member": "ZrCl4", "note": "0.8 per nm²; Zr bonded to the surface's O at 1.98 Å, with 1 O–H bond of the slab opened; the search also met a lower product of a reaction, at -3.13 eV in r²SCAN+rVV10; in r²SCAN+rVV10 its class is unchecked against measurements; in RPA+rSE its class is unchecked against measurements", "RPA+rSE": -3.14, "RPA": -2.78, "r²SCAN+rVV10": -3.03, "rev-vdW-DF2": -2.49, "RPBE-D3": -2.01, "HSE06-D3": -3.27, "ωB97M-V": -3.22}, {"member": "HfCl4", "note": "0.8 per nm²; Hf bonded to the surface's O at 2.01 Å, hydrogen-bonded, with 1 Hf–Cl bond much stretched, with 1 Hf–O bond of the slab opened; the search also met a lower product of a reaction, at -3.20 eV in r²SCAN+rVV10; in r²SCAN+rVV10 its class is unchecked against measurements; its own record has a doubt; in RPA+rSE its class is unchecked against measurements", "RPA+rSE": -3.17, "RPA": -2.97, "r²SCAN+rVV10": -3.18, "rev-vdW-DF2": -2.65, "RPBE-D3": -2.37, "HSE06-D3": -3.42, "ωB97M-V": -3.36}], "agreement": {"margin": 0.05, "all methods": {"on_each_member's_sign": {"agree": 4, "disagree": 0}, "on_each_pair's_order": {"agree": 5, "disagree": 0, "too_close_to_tell": 1}}, "RPA against RPA+rSE": {"on_each_member's_sign": {"agree": 4, "disagree": 0}, "on_each_pair's_order": {"agree": 5, "disagree": 0, "too_close_to_tell": 1}, "mean_difference": 0.23, "mean_absolute_difference_as_percent_of_the_mean_size": 9.2, "mean_absolute_difference_in_changes_between_members_as_percent_of_their_mean_size": 10.0}, "r²SCAN+rVV10 against RPA+rSE": {"on_each_member's_sign": {"agree": 4, "disagree": 0}, "on_each_pair's_order": {"agree": 5, "disagree": 0, "too_close_to_tell": 1}, "mean_difference": -0.025, "mean_absolute_difference_as_percent_of_the_mean_size": 3.2, "mean_absolute_difference_in_changes_between_members_as_percent_of_their_mean_size": 14.1}, "rev-vdW-DF2 against RPA+rSE": {"on_each_member's_sign": {"agree": 4, "disagree": 0}, "on_each_pair's_order": {"agree": 5, "disagree": 0, "too_close_to_tell": 1}, "mean_difference": 0.452, "mean_absolute_difference_as_percent_of_the_mean_size": 18.1, "mean_absolute_difference_in_changes_between_members_as_percent_of_their_mean_size": 22.7}, "RPBE-D3 against RPA+rSE": {"on_each_member's_sign": {"agree": 4, "disagree": 0}, "on_each_pair's_order": {"agree": 5, "disagree": 0, "too_close_to_tell": 1}, "mean_difference": 0.768, "mean_absolute_difference_as_percent_of_the_mean_size": 30.6, "mean_absolute_difference_in_changes_between_members_as_percent_of_their_mean_size": 29.8}, "HSE06-D3 against RPA+rSE": {"on_each_member's_sign": {"agree": 4, "disagree": 0}, "on_each_pair's_order": {"agree": 5, "disagree": 0, "too_close_to_tell": 1}, "mean_difference": -0.28, "mean_absolute_difference_as_percent_of_the_mean_size": 11.2, "mean_absolute_difference_in_changes_between_members_as_percent_of_their_mean_size": 15.6}, "ωB97M-V against RPA+rSE": {"on_each_member's_sign": {"agree": 4, "disagree": 0}, "on_each_pair's_order": {"agree": 5, "disagree": 0, "too_close_to_tell": 1}, "mean_difference": -0.168, "mean_absolute_difference_as_percent_of_the_mean_size": 6.7, "mean_absolute_difference_in_changes_between_members_as_percent_of_their_mean_size": 8.0}}}]}